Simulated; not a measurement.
{"series": "Selective deposition: Mo(C₆H₆)₂ [bis(benzene)molybdenum] on a layer of aniline on each surface", "what_changes": "the surface", "about": "These values are gathered from the members' own records, and the series may have further members that aren't given here. A pair of members is compared in the methods that have both. The methods disagree on it if two put it in opposite orders, each by more than any stated margin, and it's otherwise too close to tell if one is within that margin. Signs are counted likewise. A percentage is null where the mean size is within the margin. Agreement between methods doesn't show that they're right.", "quantities": [{"quantity": "the whole precursor's adsorption energy on the full layer, in eV", "methods_and_checks": ["Plane-wave PAW DFT on slabs in the DFT code. Learned potentials proposed the structures, r²SCAN+rVV10 converged them, and any other method is a single point on those. Energies have no zero-point terms. Each member has the fastest of its searched reactions, by transition-state theory at 250 °C and 10 Pa, so the sort can change along the series. A product can fall back until its by-product leaves, or until a further step uses it up, which is assumed to take a second. An H atom that splits off an arriving molecule on a metal is assumed not to return. The layer is one packing in a small periodic cell, on an ideal slab, and a missing molecule repeats in every cell. A real layer has a range of gaps, and boundaries and dirt, and can spread aside to make room. A co-reactant can also change it, as by hydrolysing a silane's remaining ligands. So these numbers don't say whether a real film grows. No barrier in a layer has been checked against a measurement. Forty cases on layers were searched again, from another seed and with twice the effort. In r²SCAN+rVV10, 76 bound states moved by 0.06 eV on average (5% of the binding), and three were lower by 0.2 to 0.9 eV. 126 reactions' tops moved by 0.15 eV (13% of their mean distance from the gas's level): 12 were lower by 0.2 to 1.3 eV, and 14 higher by 0.2 to 1.0. So the fastest rate at 250 °C moved over a hundredfold on 17 of 75 faces. Both searches share their potentials and their rules for sites, and can miss the same path. These are calculated steps on ideal slabs, and no forecast of whether or where a film grows, even where the methods agree. A rule that we built on such steps called 22 of 50 published cases of selective deposition rightly (44%), where always saying “no selectivity” gets 25."], "members": [{"member": "bare Mo(110)", "r²SCAN+rVV10": -0.65, "rev-vdW-DF2": -0.54, "optB88-vdW": -0.71}, {"member": "bare TiN(100)", "r²SCAN+rVV10": -0.61, "rev-vdW-DF2": -0.54, "optB88-vdW": -0.73}]}, {"quantity": "the energy of the fastest reaction's top on the full layer, from the reactants, in eV", "methods_and_checks": ["Plane-wave PAW DFT on slabs in the DFT code. Learned potentials proposed the structures, r²SCAN+rVV10 converged them, and any other method is a single point on those. Energies have no zero-point terms. Each member has the fastest of its searched reactions, by transition-state theory at 250 °C and 10 Pa, so the sort can change along the series. A product can fall back until its by-product leaves, or until a further step uses it up, which is assumed to take a second. An H atom that splits off an arriving molecule on a metal is assumed not to return. The layer is one packing in a small periodic cell, on an ideal slab, and a missing molecule repeats in every cell. A real layer has a range of gaps, and boundaries and dirt, and can spread aside to make room. A co-reactant can also change it, as by hydrolysing a silane's remaining ligands. So these numbers don't say whether a real film grows. No barrier in a layer has been checked against a measurement. Forty cases on layers were searched again, from another seed and with twice the effort. In r²SCAN+rVV10, 76 bound states moved by 0.06 eV on average (5% of the binding), and three were lower by 0.2 to 0.9 eV. 126 reactions' tops moved by 0.15 eV (13% of their mean distance from the gas's level): 12 were lower by 0.2 to 1.3 eV, and 14 higher by 0.2 to 1.0. So the fastest rate at 250 °C moved over a hundredfold on 17 of 75 faces. Both searches share their potentials and their rules for sites, and can miss the same path. These are calculated steps on ideal slabs, and no forecast of whether or where a film grows, even where the methods agree. A rule that we built on such steps called 22 of 50 published cases of selective deposition rightly (44%), where always saying “no selectivity” gets 25."], "members": [{"member": "bare Mo(110)", "note": "Mo(C₆H₆)₂ → C₁₂H₁₁Mo* + H*, by C–H scission. Somewhere on its path inhibitors have moved across the face, with no barrier calculated for that.", "r²SCAN+rVV10": 1.47, "rev-vdW-DF2": 1.5, "optB88-vdW": 1.08}, {"member": "bare TiN(100)", "note": "Mo(C₆H₆)₂ → C₁₂H₁₁Mo* + H*, by C–H scission, with the H going to an inhibitor's N. ", "r²SCAN+rVV10": 3.58, "rev-vdW-DF2": 3.85, "optB88-vdW": 3.54}]}, {"quantity": "the whole precursor's adsorption energy on the layer with one molecule missing, in eV", "methods_and_checks": ["Plane-wave PAW DFT on slabs in the DFT code. Learned potentials proposed the structures, r²SCAN+rVV10 converged them, and any other method is a single point on those. Energies have no zero-point terms. Each member has the fastest of its searched reactions, by transition-state theory at 250 °C and 10 Pa, so the sort can change along the series. A product can fall back until its by-product leaves, or until a further step uses it up, which is assumed to take a second. An H atom that splits off an arriving molecule on a metal is assumed not to return. The layer is one packing in a small periodic cell, on an ideal slab, and a missing molecule repeats in every cell. A real layer has a range of gaps, and boundaries and dirt, and can spread aside to make room. A co-reactant can also change it, as by hydrolysing a silane's remaining ligands. So these numbers don't say whether a real film grows. No barrier in a layer has been checked against a measurement. Forty cases on layers were searched again, from another seed and with twice the effort. In r²SCAN+rVV10, 76 bound states moved by 0.06 eV on average (5% of the binding), and three were lower by 0.2 to 0.9 eV. 126 reactions' tops moved by 0.15 eV (13% of their mean distance from the gas's level): 12 were lower by 0.2 to 1.3 eV, and 14 higher by 0.2 to 1.0. So the fastest rate at 250 °C moved over a hundredfold on 17 of 75 faces. Both searches share their potentials and their rules for sites, and can miss the same path. These are calculated steps on ideal slabs, and no forecast of whether or where a film grows, even where the methods agree. A rule that we built on such steps called 22 of 50 published cases of selective deposition rightly (44%), where always saying “no selectivity” gets 25."], "members": [{"member": "bare Mo(110)", "r²SCAN+rVV10": -1.59, "rev-vdW-DF2": -1.29, "optB88-vdW": -1.17}, {"member": "bare TiN(100)", "r²SCAN+rVV10": -0.85, "rev-vdW-DF2": -0.62, "optB88-vdW": -0.98}]}, {"quantity": "the energy of the fastest reaction's top on the layer with one molecule missing, from the reactants, in eV", "methods_and_checks": ["Plane-wave PAW DFT on slabs in the DFT code. Learned potentials proposed the structures, r²SCAN+rVV10 converged them, and any other method is a single point on those. Energies have no zero-point terms. Each member has the fastest of its searched reactions, by transition-state theory at 250 °C and 10 Pa, so the sort can change along the series. A product can fall back until its by-product leaves, or until a further step uses it up, which is assumed to take a second. An H atom that splits off an arriving molecule on a metal is assumed not to return. The layer is one packing in a small periodic cell, on an ideal slab, and a missing molecule repeats in every cell. A real layer has a range of gaps, and boundaries and dirt, and can spread aside to make room. A co-reactant can also change it, as by hydrolysing a silane's remaining ligands. So these numbers don't say whether a real film grows. No barrier in a layer has been checked against a measurement. Forty cases on layers were searched again, from another seed and with twice the effort. In r²SCAN+rVV10, 76 bound states moved by 0.06 eV on average (5% of the binding), and three were lower by 0.2 to 0.9 eV. 126 reactions' tops moved by 0.15 eV (13% of their mean distance from the gas's level): 12 were lower by 0.2 to 1.3 eV, and 14 higher by 0.2 to 1.0. So the fastest rate at 250 °C moved over a hundredfold on 17 of 75 faces. Both searches share their potentials and their rules for sites, and can miss the same path. These are calculated steps on ideal slabs, and no forecast of whether or where a film grows, even where the methods agree. A rule that we built on such steps called 22 of 50 published cases of selective deposition rightly (44%), where always saying “no selectivity” gets 25."], "members": [{"member": "bare Mo(110)", "note": "Mo(C₆H₆)₂ → C₁₂H₁₁Mo* + H*, by C–H scission.", "r²SCAN+rVV10": -1.05, "rev-vdW-DF2": -0.88, "optB88-vdW": -0.9}, {"member": "bare TiN(100)", "note": "[C₆H₆N]* + Mo(C₆H₆)₂ → [C₆H₆N]Mo(C₆H₆)* + C₆H₆, where the inhibitor's group is in square brackets. Somewhere on its path other bonds changed too, or an inhibitor was pushed up.", "r²SCAN+rVV10": 1.21, "rev-vdW-DF2": 1.35, "optB88-vdW": 0.99}]}]}